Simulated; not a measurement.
{"property": "structure and energy of a dislocation's core", "host": "GaN", "host_structure": "wurtzite", "dislocation": "threading screw (c-type) dislocation", "burgers_vector": "[0001], 5.18 Å long", "line": "[0001]", "form": "double 6 ring, with bonds between like atoms (rings as seen along the line)", "series": "The threading screw (c-type) dislocation by host and by form, and the dislocations of GaN.", "cell": "A periodic cell of 336 atoms, 5.2 Å long along the line, has two straight dislocations of opposite sign. Each lies 19 Å from the nearest other, and the cell was strained to cancel its mean stress, except along the line.", "method": "Plane-wave PAW DFT, at 0 K, with no vibrations or spin–orbit coupling. Every run has a cutoff of 330 eV (the middle of its fade, and below the program's default for many elements) and Gaussian smearing of 0.01 eV. r²SCAN relaxed the structures, at its own lattice. The values in HSE06 and a dielectric-dependent r²SCAN hybrid (18.4% exact exchange, which is 1/ε∞ in r²SCAN) are single points on those. Each supercell's energy follows the DFT code's search for lower electronic states, magnetic ones included. Forces are under 0.005 eV/Å on a 1×1×2 k-mesh that is shifted by a quarter step. The final energies and bands are on Γ-centred meshes, of 1×1×8 in r²SCAN, and 1×1×4 in HSE06 and the dielectric-dependent r²SCAN hybrid.", "search": "Classical potentials, fitted to other crystals of this sort or to this one, relaxed 2378 starts from elasticity, some after heating. DFT relaxed 4 of their low or well-known forms. The learned potential PET-MAD then relaxed 480 random leaps from the lowest, and DFT relaxed 4 of its other forms. Only neutral, stoichiometric cells of this period were tried.", "definition": "Energies are for each Å of one dislocation, as the mean of the two. The excess is over the same atoms in the perfect crystal, and depends on this cell. The core's energy is that less the array's anisotropic elastic energy, such that a lone dipole of width d along x has 2 E_core + 2 K ln(d/b). So it depends on the choice of b as the core's radius. The excess volume is the cell's over the crystal's for the same atoms, at the crystal's length along the line. Forms are compared by the core's energy, with r²SCAN's elastic energies in every method.", "known_errors": "This kind of calculation missed its check against measurements. Only 4 of 11 HSE06 level depths were within a factor of 1.5 (median error 61%), and those of partials in CdTe, ZnSe and GaN, which charge each other in these cells, were 680–850% too deep. r²SCAN matched 9 of 11 imaged forms, no better than guessing, missing AlN's edge and GaN's mixed core. Two spacings in CdTe were 1% and 11% too wide. Energies and bond lengths are unchecked. For the lowest forms of 12 partials and Lomer dislocations, a cell with 1.8 times the atoms changed the core's energy by 0.005 eV/Å (2%) on average, and the array's HSE06 gap by 0.05 eV (5%). Split and metallic cores can change several times as much. In 19 random cases, twice as many leaps from another seed found a lower form twice, by up to 0.015 eV/Å (4%), and once missed the first search's, by 0.07 eV/Å (12%). In 58 tests of r²SCAN, PBEsol and RPBE on small cells, these settings gave forces within 0.5% of those at 600 eV with the default cores.", "excess_energy_eV_per_ang": {"r²SCAN": 3.616, "HSE06": 3.678, "dielectric-dependent r²SCAN hybrid": 3.794}, "agreement": "They span 0.178 eV/Å, or 5% of their mean size.", "in_r²SCAN": {"core_energy_eV_per_ang": 2.705, "elastic_energy_eV_per_ang": 0.911, "prefactor_K_eV_per_ang": 1.311, "excess_volume_ang3_per_ang": -0.9, "crystal": {"lattice_ang": {"a": 3.184, "c": 5.184}, "stiffness_GPa": {"C11": 364, "C12": 133, "C13": 95, "C33": 401, "C44": 98}}}, "forms": {"energy_over_r²SCAN's_lowest_form_eV_per_ang": {"a bonding that the learned potential proposed": {"r²SCAN": 0.0, "HSE06": 0.0, "dielectric-dependent r²SCAN hybrid": 0.0}, "double 6 ring, with bonds between like atoms (rings as seen along the line)": {"r²SCAN": 0.021, "HSE06": 0.022, "dielectric-dependent r²SCAN hybrid": 0.023}, "another bonding, which relaxed from the start 'single 6 ring' (rings as seen along the line)": {"r²SCAN": 0.34, "HSE06": 0.359, "dielectric-dependent r²SCAN hybrid": 0.356}}, "agreement": "No method puts another form more than 0.005 eV/Å below r²SCAN's lowest.", "starts_that_gave_no_form_of_their_own": {"double 6 ring, with its middle columns unbonded": "It became like the form: double 6 ring, with bonds between like atoms (rings as seen along the line)."}}, "Kohn_Sham_levels": {"about": "In eV above the perfect crystal's valence edge, as the potential at the atoms farthest from the cores places it, and at the mesh's k-points. They include the shifts from the array's strain. Where has_gap is false, bands overlap or are partly filled. bands has up to four filled and four empty ones that reach into the gap (in a magnetic cell each is one spin's), each as its lowest and highest level, its filling, and at its end nearest mid-gap its shares within 2.3 bonds of each core (where an even spread gives 0.08).", "r²SCAN": {"crystal's_gap": 2.37, "highest_filled_level": 1.07, "lowest_empty_level": 2.24, "has_gap": true}, "HSE06": {"crystal's_gap": 3.21, "highest_filled_level": 1.24, "lowest_empty_level": 3.06, "has_gap": true, "bands": [[0.62, 0.77, 1.0, 0.36, 0.6], [0.62, 0.77, 1.0, 0.6, 0.36], [0.73, 1.24, 1.0, 0.04, 0.91], [0.74, 1.24, 1.0, 0.91, 0.04], [3.06, 4.29, 0.0, 0.11, 0.11]]}, "dielectric-dependent r²SCAN hybrid": {"crystal's_gap": 3.7, "highest_filled_level": 1.22, "lowest_empty_level": 3.54, "has_gap": true}}, "structure_in_r²SCAN": {"about": "z is along the line, and y normal to {1-100}. The atoms nearest to a core are given as element, x, y and z in Å from its middle, and Löwdin charge in e (less the cell's mean). Atoms count as bonded within 1.2 times the crystal's bond, and like ones that share no unlike neighbour within 1.22 times their covalent radii's sum and 1.4 bonds (1.5 if both lack a neighbour).", "cell_ang": [[17.59, -19.25, 2.59], [20.62, 19.25, -2.59], [0.0, 0.0, 5.18]], "one of the two cores": {"period_ang": 5.18, "in_5.18_ang_of_line": {"rings_of_3_4_5_or_7_atoms": {"4": 1, "7": 12}, "atoms_without_their_four_usual_neighbours": {"Ga bonded to 1 Ga and 3 N": 2, "N bonded to 3 Ga and 1 N": 2}}, "shortest_and_longest_bonds_ang": {"Ga–N": [1.88, 2.18], "Ga–Ga": [2.25, 2.25], "N–N": [1.48, 1.48]}, "least_and_greatest_bond_angle_deg": [80, 129], "least_and_greatest_Voronoi_volume_percent_over_the_crystal's": [-6.1, 9.3], "atoms": ["N 0.67 -0.31 1.61 -0.49", "N -0.67 0.31 1.61 -0.49", "Ga -0.94 0.61 4.66 0.49", "Ga 0.94 -0.61 4.66 0.49", "Ga 2.33 0.45 2.65 0.80", "Ga -2.33 -0.45 2.65 0.80", "Ga -0.79 2.26 1.68 0.81", "Ga 0.79 -2.26 1.68 0.81", "N -1.01 2.32 3.63 -0.82", "N 1.01 -2.32 3.62 -0.82", "N 2.50 0.47 4.61 -0.81", "N -2.51 -0.47 4.61 -0.81", "Ga 2.35 2.24 0.59 0.83", "Ga -2.35 -2.24 0.59 0.83", "N 0.66 3.18 0.52 -0.81", "N -0.66 -3.18 0.52 -0.81", "Ga 0.70 3.20 3.76 0.82", "Ga -0.70 -3.20 3.76 0.82", "N 2.27 2.36 2.57 -0.82", "N -2.27 -2.36 2.57 -0.82"]}}, "run_times": ["r²SCAN relaxations of a clean dipole's atoms and cell, in the DFT code, 6 runs (336 atoms): 514 to 709 s each on 16 vCPUs (AMD EPYC).", "r²SCAN single point of a clean dipole, with a search for lower electronic states, in the DFT code (336 atoms): 26 s on one H200.", "HSE06 single point of a clean dipole, with a search for lower electronic states, in the DFT code (336 atoms): 38 s on one H200.", "dielectric-dependent r²SCAN hybrid single point of a clean dipole, with a search for lower electronic states, in the DFT code (336 atoms): 55 s on one H200.", "a search for other forms of the cores, with the learned potential PET-MAD, 3 runs (336 atoms): 381 to 547 s each on 16 vCPUs (AMD EPYC, Intel Xeon).", "r²SCAN single point of the perfect supercell, with a search for lower electronic states, in the DFT code (336 atoms): 19 s on one H200.", "HSE06 single point of the perfect supercell, with a search for lower electronic states, in the DFT code (336 atoms): 33 s on one H200.", "dielectric-dependent r²SCAN hybrid single point of the perfect supercell, with a search for lower electronic states, in the DFT code (336 atoms): 45 s on one H200."]}